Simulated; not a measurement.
{"formula": "FrNa2NbS4", "space_group": "I-42m", "property": "band gap", "method": {"name": "HSE06, without phonons or spin–orbit coupling, but for the values that name the coupling", "program": "dft", "known_error": "In our tests on 150 semiconductors to which it gave 1 to 4 eV, HSE06 missed the measured gap by 0.3 eV on average, and was up to about 1 eV too narrow in ionic ones."}, "notes": ["The change that spin–orbit coupling makes to the gap is from HSE06 made self-consistent with it.", "Coordinates of k are in the reciprocal axes of the conventional cell.", "The remaining notes are on the crystal's structure and ground state.", "Nearly all the compounds of Fr from which the hull is built are copies of like elements' compounds, so a missing competing phase is likelier than usual."], "values": {"band_gap_eV": 3.09, "gap_type": "indirect", "valence_top_at": "zone-boundary point k = (0.5, 0.5, 0)", "conduction_bottom_at": "zone-boundary point k = (0, 0, 1)", "least_direct_gap_eV": 3.16, "least_direct_gap_at": "zone-boundary point k = (0, 0, 1)", "band_gap_with_spin_orbit_eV": 3.07, "least_direct_gap_with_spin_orbit_eV": 3.16}, "structure": {"cell": {"a": 7.249, "c": 9.002}, "sites": [["Fr", "2a", 0, 0, 0], ["Na", "4d", 0, 0.5, 0.25], ["Nb", "2b", 0, 0, 0.5], ["S", "8i", 0.1813, 0.1813, 0.3527]], "relaxed_in": "r²SCAN+rVV10", "starting_structure": "a guess, made by putting other elements into another crystal's structure, with its cell estimated from like compounds, by learned potentials and a fit to DFT's volumes"}, "ground_state": {"method": "r²SCAN+rVV10", "program": "dft", "energy_above_hull_meV_per_atom": 29, "band_gap_eV": 2.46, "band_gap_with_spin_orbit_eV": 2.43, "magnetic_order": "none"}, "run_times": {"this_property": ["HSE06 single point with band energies (8 atoms, 75 k-points, bands at 5 k-points): 51 s on 16 vCPUs (Intel Xeon).", "HSE06 single point (8 atoms, 16 k-points): 11 s on 16 vCPUs (Intel Xeon).", "HSE06+SOC single point (8 atoms, 16 k-points): 2.1 min on 16 vCPUs (Intel Xeon).", "Together these used 50 vCPU-minutes."]}}